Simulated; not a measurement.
{"formula": "Ra2CaRuO6", "space_group": "Fm-3m", "property": "plasma frequency and Fermi velocity", "method": {"name": "r²SCAN", "program": "The DFT code and BoltzTraP2 26.3.1", "known_error": "In our tests on 28 metals, its plasma frequencies missed the measured ones by 13% in the median and were mostly too high, most of all in the magnets Fe and FeSn, at 1.7 and 2.6 times the measured."}, "notes": ["BoltzTraP2 interpolated the bands from 512 irreducible k-points. The sums over the Fermi surface are at 300 K, without spin–orbit coupling, averaged over magnetic domains. The plasma frequency is Drude's, unscreened. All electrons are taken to have one mean free path λ, which isn't calculated. Correlations that make electrons heavier are left out.", "These are the figures of the magnetic order that is given, and can change much with that order.", "The remaining notes are on the crystal's structure and ground state.", "Nearly all the compounds of Ra from which the hull is built are copies of like elements' compounds, so a missing competing phase is likelier than usual.", "Without a U, r²SCAN can turn an insulating oxide or halide with moments into a metal.", "The magnetic orders were compared without spin–orbit coupling, which is strong on Ru, and can change which is lowest.", "r²SCAN can give a metal moments that are too large, or that the real one lacks, and can choose the wrong order."], "caution": "Some of these results are doubtful; see the notes after them.", "structure": {"cell": {"a": 8.439}, "sites": [["Ra", "8c", 0.25, 0.25, 0.25], ["Ca", "4a", 0, 0, 0], ["Ru", "4b", 0.5, 0.5, 0.5], ["O", "24e", 0.2721, 0, 0]], "relaxed_in": "r²SCAN", "starting_structure": "a guess, made by putting other elements into another crystal's structure, with its cell estimated from like compounds, by learned potentials and a fit to DFT's volumes"}, "values": {"plasma_frequency_eV": 0.78, "rms_fermi_velocity_1e5_m_per_s": 0.92, "resistivity_times_mean_free_path_1e-16_ohm_m2": 85.5}, "ground_state": {"method": "r²SCAN", "program": "dft", "energy_above_hull_meV_per_atom": 0, "magnetic_order": "antiferromagnetic"}, "notes_on_the_results": {"notes": ["On their own k-mesh, these sums have 0.41 states per eV and atom at the Fermi level.", "A plasma frequency under 0.2 eV may be mostly the k-mesh's noise.", "The remaining notes are on the crystal's structure and ground state.", "The Ru ions lie on a symmetry axis and, by a rough count from the net moment, may have their d level partly filled. Uniform strains that split it led to no clearly lower state, but no run started from a Jahn–Teller distortion that alternates from ion to ion. So r²SCAN could have missed a gap that needs such a distortion, or an order of the orbitals or charges.", "In its magnetic order, a distortion strains the crystal by up to 0.2%, which is averaged out in the structure that is given."]}, "run_times": {"this_property": ["r²SCAN single point with band energies, 7 runs (20 atoms, 432 k-points, spin-polarised): from 70 s (bands at 35 k-points) to 3.3 min (bands at 512 k-points) on 16 vCPUs (Intel Xeon), summing to 15 min.", "BoltzTraP2, band interpolation and Boltzmann transport, 4 runs (20 atoms, 6 bands): from 2 s (35 irreducible k-points) to 4 s (512 irreducible k-points) on 4 vCPUs (Intel Xeon), summing to 11 s.", "Together these used 4.0 vCPU-hours."]}}